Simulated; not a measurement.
{"material": "P2₁3 RuGe(110) on F-43m LiZnN(110)", "family": "junctions of semiconductors and insulators", "design": {"substrate": "LiZnN", "film": "RuGe", "fit": 1}, "method": "One abrupt interface between two stoichiometric slabs in vacuum, at 0 K, with the film strained to the substrate. Indices are on the axes of each space group's standard setting. Each crystal was relaxed beforehand in r²SCAN+rVV10 in VASP. The learned potential PET-MAD ranked its faces and endings, and with D3 chose the arrangement, and but for magnetic metals and some other magnets set the film's thinning and inner displacements and each slab's far face, which DFT holds as they are. r²SCAN+rVV10 in our DFT code (PAW, 480 eV, dipole correction) relaxed up to 6 Å on each side of the interface, and the same atoms of each slab alone, for up to three pairs of endings. The values are those of the pair with the highest work of separation less the cost of its two cuts, which is the potential's less what the bare slabs gain in DFT. Band edges are those of the unstrained bulk crystals in HSE06, plus any spin–orbit shift from r²SCAN in VASP, lined up by the atoms' potentials in each slab's middle, and followed to the interface along any field there.", "check_against_measurements": {"summary": "The valence offsets were compared with published measurements on 103 pairs, whatever face was measured, and the conduction offsets on 40, many of them derived from measured gaps. They were 0.91 and 0.93 eV off (root mean square). Half of the valence offsets were within 0.38 eV, but 19 missed by over 1 eV, and the worst by 3.9 eV. Sorted afterwards, those with a face that is said to be made neutral by a partly filled plane, or with a warning of a field, did no better than predicting no change, and those with a gap of over 6 eV were about 1.2 eV off. The work and the dipole are unchecked. About a fifth of the library was added after this comparison: most of its magnets, ordered alloys and semimetals, every crystal of over 24 atoms, and those with Pr, Nd or a noble gas.", "properties": {"valence offset": {"bar": "missed, with a mean error in a change of 0.92 eV, against a bar of 0.35 and 1.76 for predicting no change", "least_change_taken_as_resolved": "0.95 eV"}, "conduction offset": {"bar": "missed, with a mean error in a change of 0.70 eV, against a bar of 0.35 and 1.42 for predicting no change", "least_change_taken_as_resolved": "0.95 eV"}}}, "known_limit": "Our DFT code often warns that a k-mesh, which is shifted off Γ, lacks the crystal's symmetry. For 107 bulk crystals with that warning, the HSE06 gaps were within 0.1 eV of VASP's. Its effect on the slabs is untested.", "warnings": ["Nothing tests how far the two crystals would react in time, or whether this interface could be grown. Other faces, endings or oxygen contents can give very different values."], "caution": "Some of these results are doubtful; see the notes after them.", "substrate": {"formula": "LiZnN", "space_group": "F-43m", "lattice_lengths_A": [4.86, 4.86, 4.86], "face": "(110)", "cells_in_the_ending": 1, "outer_planes_before_relaxing": "LiZnN, LiZnN at 1.7 Å", "on_the_relaxed_bare_face": "each element's outermost atom lies at a depth of 0.0 Å for Li, 0.4 Å for N and 0.6 Å for Zn", "hse06_gap_eV": 1.9, "r2scan_rvv10_gap_without_spin_orbit_coupling_eV": 1.03, "spin_orbit_coupling_included": true, "bare_ionisation_energy_eV": 4.48, "bare_electron_affinity_eV": 2.58}, "film": {"formula": "RuGe", "space_group": "P2_13", "lattice_lengths_A": [4.843, 4.843, 4.843], "face": "(110)", "cells_in_the_ending": 1, "outer_planes_before_relaxing": "Ge, RuGe at 0.6 Å, Ru₂ at 1.4 Å, RuGe at 2.3 Å", "on_the_relaxed_bare_face": "each element's outermost atom lies at a depth of 0.0 Å for Ge and 0.7 Å for Ru", "note": "The lattice lengths are the unstrained crystal's, and the bare levels the strained film's.", "hse06_gap_eV": 0.55, "r2scan_rvv10_gap_without_spin_orbit_coupling_eV": 0.19, "spin_orbit_coupling_included": true, "bare_ionisation_energy_eV": 5.29, "bare_electron_affinity_eV": 4.74}, "fit": "1 cell of RuGe(110) on 2 of LiZnN(110), with [001] along [001], in 33.4 Å² and 134 atoms; the film is strained by +0.4% and +0.4% in the plane and −0.1% along its normal", "values": {"valence_offset_eV": 0.9, "conduction_offset_eV": -0.45, "work_of_separation_J_per_m2": 2.06, "shortest_distance_across_A": 1.89, "interface_dipole_eV": 1.72, "alignment": "straddling (type I), with the lower conduction edge in RuGe and the higher valence edge in RuGe"}, "standard_errors": {}, "definitions": {"valence_offset_eV": "The film's valence edge less the substrate's.", "conduction_offset_eV": "The film's conduction edge less the substrate's.", "work_of_separation_J_per_m2": "The energy to part the interface into two relaxed slabs, with the film still strained.", "shortest_distance_across_A": "The shortest distance between an atom of the substrate and one of the film.", "interface_dipole_eV": "How far joining raises the film's levels against the substrate's, from where a common vacuum level puts them."}, "search": ["the learned potential PET-MAD, with D3's dispersion, relaxed 32 placings, and has a work of separation of 2.23 J/m² for this one", "LiZnN ends, before relaxing and in one cell of its face, in LiZnN, LiZnN at 1.7 Å", "RuGe ends, before relaxing and in one cell of its face, in Ge, RuGe at 0.6 Å, Ru₂ at 1.4 Å, RuGe at 2.3 Å", "RuGe is chiral, and the search may have laid it in either hand"], "other_endings": [], "bonding": "shortest distance across 1.89 Å (Ge–N, the film's atom first); contacts within 1.17 times their covalent radii and 0.7 Å of both atoms' shortest: Ge–N 3.0 per nm² at 1.89 Å, Ru–N 3.0 per nm² at 2.39 Å, Ge–Li 9.0 per nm² at 2.49–2.69 Å, Ru–Zn 12.0 per nm² at 2.51–2.84 Å, Ge–Zn 3.0 per nm² at 2.64 Å, Ru–Li 6.0 per nm² at 2.93–3.19 Å", "structure": {"cell_A": [[0.0, 4.86, 0.0], [-6.873, 0.0, 0.0], [0.0, 0.0, 60.48]], "symbols": "Li Zn N Li Zn N Li Zn N Li Zn N Li Zn N Li Zn N Li Zn N Li Zn N Li Zn N Li Zn N Li Zn N Li Zn N Li Zn N Li Zn N Li Zn N Li Zn N Li Zn N Li Zn N Li Zn N Li Zn N Li Zn N Li Zn N Li Zn N Li Zn N Li Zn N Li Zn N Ge Ru Ge Ru Ru Ru Ge Ge Ge Ru Ge Ru Ru Ru Ge Ge Ge Ru Ge Ru Ru Ru Ge Ge Ge Ru Ge Ru Ru Ru Ge Ge Ge Ru Ge Ru Ru Ru Ge Ge Ge Ru Ge Ru Ru Ru Ge Ge Ge Ru Ge Ru Ru Ru Ge Ge", "substrate_atoms": 78, "positions_from_the_learned_potential_A": [[-0.0, 0.0, 7.48], [-3.44, 2.65, 8.0], [-1.72, 3.62, 7.84], [-1.72, 2.38, 9.58], [-1.72, 4.84, 9.44], [-3.44, 1.21, 9.47], [-3.44, 0.0, 11.2], [-6.87, 2.45, 11.24], [-1.72, 3.65, 11.23], [-1.72, 2.43, 12.92], [-1.72, 0.0, 12.92], [-0.0, 1.21, 12.92], [-3.44, 0.0, 14.64], [-3.44, 2.43, 14.64], [-1.72, 3.64, 14.64], [-1.72, 2.43, 16.36], [-1.72, 0.0, 16.36], [-3.44, 1.21, 16.36], [-0.0, 0.0, 18.08], [-3.44, 2.43, 18.08], [-1.72, 3.64, 18.08], [-1.72, 2.43, 19.8], [-1.72, 0.0, 19.8], [-3.44, 1.21, 19.8], [-3.44, 0.0, 21.51], [-0.0, 2.43, 21.51], [-1.72, 3.64, 21.51], [-1.72, 2.43, 23.23], [-1.72, 4.86, 23.23], [-0.0, 1.21, 23.23], [-3.4, 4.85, 24.92], [-3.42, 2.44, 25.01], [-1.72, 3.65, 24.97], [-1.5, 2.5, 26.91], [-1.66, 0.1, 26.64], [-3.41, 1.21, 26.65], [-3.53, 4.78, 28.42], [-3.68, 2.39, 28.22], [-1.64, 3.9, 28.47], [-3.44, 0.0, 7.48], [-6.87, 2.65, 8.0], [-5.15, 3.62, 7.84], [-5.15, 2.38, 9.58], [-5.16, 4.84, 9.44], [-6.87, 1.21, 9.47], [-0.0, 0.0, 11.2], [-3.44, 2.45, 11.24], [-5.15, 3.65, 11.23], [-5.15, 2.43, 12.92], [-5.15, 0.0, 12.92], [-3.44, 1.21, 12.92], [0.0, 0.0, 14.64], [0.0, 2.43, 14.64], [-5.15, 3.64, 14.64], [-5.15, 2.43, 16.36], [-5.15, 0.0, 16.36], [0.0, 1.21, 16.36], [-3.44, 0.0, 18.08], [0.0, 2.43, 18.08], [-5.15, 3.64, 18.08], [-5.15, 2.43, 19.8], [-5.15, 0.0, 19.8], [0.0, 1.21, 19.8], [0.0, 0.0, 21.51], [-3.44, 2.43, 21.51], [-5.15, 3.64, 21.51], [-5.15, 2.43, 23.23], [-5.15, 4.86, 23.23], [-3.44, 1.21, 23.23], [-0.01, 4.83, 24.92], [-0.05, 2.4, 24.92], [-5.15, 3.63, 24.92], [-5.44, 2.53, 26.68], [-5.14, 0.06, 26.52], [-6.85, 1.2, 26.59], [-6.3, 0.45, 28.46], [-6.75, 2.9, 29.07], [-5.15, 3.73, 28.28], [-3.06, 2.72, 53.0], [-2.4, 0.23, 52.36], [-0.33, 3.78, 52.38], [-6.78, 1.4, 51.61], [-4.91, 3.73, 51.54], [-2.32, 2.63, 50.67], [-4.39, 1.22, 51.01], [-1.56, 0.37, 50.09], [-6.63, 2.82, 49.65], [-5.8, 0.24, 49.06], [-3.85, 3.66, 49.04], [-3.22, 1.4, 48.18], [-1.5, 3.83, 48.13], [-5.78, 2.64, 47.33], [-0.89, 1.26, 47.32], [-4.96, 0.37, 46.75], [-3.25, 2.81, 46.2], [-2.38, 0.21, 45.63], [-0.38, 3.65, 45.62], [-6.65, 1.41, 44.78], [-4.94, 3.85, 44.74], [-2.34, 2.64, 43.91], [-4.33, 1.26, 43.9], [-1.52, 0.37, 43.33], [-6.69, 2.81, 42.78], [-5.81, 0.21, 42.21], [-3.82, 3.65, 42.2], [-3.21, 1.41, 41.36], [-1.5, 3.85, 41.32], [-5.78, 2.64, 40.49], [-0.89, 1.26, 40.49], [-4.96, 0.37, 39.91], [-3.25, 2.81, 39.36], [-2.38, 0.21, 38.79], [-0.38, 3.65, 38.78], [-6.65, 1.41, 37.94], [-4.94, 3.85, 37.9], [-2.34, 2.64, 37.07], [-4.33, 1.26, 37.07], [-1.52, 0.37, 36.49], [-6.69, 2.81, 35.94], [-5.81, 0.21, 35.37], [-3.82, 3.65, 35.36], [-3.24, 1.39, 34.52], [-1.5, 3.85, 34.49], [-5.77, 2.65, 33.63], [-0.9, 1.25, 33.67], [-4.98, 0.32, 33.04], [-3.24, 2.83, 32.57], [-2.4, 0.2, 32.0], [-0.36, 3.66, 31.88], [-6.68, 1.35, 31.15], [-4.9, 3.8, 30.93], [-2.31, 2.58, 30.28], [-4.36, 1.31, 30.51], [-1.5, 0.38, 29.77]], "relaxed_positions_A": [[-0.0, 0.0, 7.48], [-3.44, 2.65, 8.0], [-1.72, 3.62, 7.84], [-1.72, 2.38, 9.58], [-1.72, 4.84, 9.44], [-3.44, 1.21, 9.47], [-3.44, 0.0, 11.2], [-6.87, 2.45, 11.24], [-1.72, 3.65, 11.23], [-1.72, 2.43, 12.92], [-1.72, 0.0, 12.92], [0.0, 1.21, 12.92], [-3.44, 0.0, 14.64], [-3.44, 2.43, 14.64], [-1.72, 3.64, 14.64], [-1.72, 2.43, 16.36], [-1.72, 0.0, 16.36], [-3.44, 1.21, 16.36], [0.0, 0.0, 18.08], [-3.44, 2.43, 18.08], [-1.72, 3.64, 18.08], [-1.72, 2.43, 19.8], [-1.72, 0.0, 19.8], [-3.44, 1.21, 19.8], [-3.44, 0.0, 21.51], [0.0, 2.43, 21.51], [-1.72, 3.64, 21.51], [-1.72, 2.43, 23.23], [-1.72, 4.86, 23.23], [0.0, 1.21, 23.23], [-3.39, 4.87, 24.92], [-3.42, 2.45, 25.02], [-1.71, 3.66, 24.98], [-1.49, 2.5, 26.94], [-1.64, 0.09, 26.65], [-3.4, 1.21, 26.67], [-3.52, 4.78, 28.37], [-3.68, 2.4, 28.23], [-1.64, 3.88, 28.52], [-3.44, 0.0, 7.48], [-6.87, 2.65, 8.0], [-5.15, 3.62, 7.84], [-5.15, 2.38, 9.58], [-5.16, 4.84, 9.44], [-6.87, 1.21, 9.47], [-0.0, 0.0, 11.2], [-3.44, 2.45, 11.24], [-5.15, 3.65, 11.23], [-5.15, 2.43, 12.92], [-5.15, 0.0, 12.92], [-3.44, 1.21, 12.92], [0.0, 0.0, 14.64], [0.0, 2.43, 14.64], [-5.15, 3.64, 14.64], [-5.15, 2.43, 16.36], [-5.15, 0.0, 16.36], [0.0, 1.21, 16.36], [-3.44, 0.0, 18.08], [0.0, 2.43, 18.08], [-5.15, 3.64, 18.08], [-5.15, 2.43, 19.8], [-5.15, 0.0, 19.8], [0.0, 1.21, 19.8], [0.0, 0.0, 21.51], [-3.44, 2.43, 21.51], [-5.15, 3.64, 21.51], [-5.15, 2.43, 23.23], [-5.15, 4.86, 23.23], [-3.44, 1.21, 23.23], [-0.01, 4.83, 24.91], [-0.05, 2.4, 24.92], [-5.15, 3.64, 24.92], [-5.45, 2.54, 26.69], [-5.14, 0.07, 26.51], [-6.85, 1.2, 26.6], [-6.33, 0.43, 28.45], [-6.71, 2.91, 29.11], [-5.14, 3.73, 28.26], [-3.07, 2.71, 53.06], [-2.42, 0.22, 52.43], [-0.35, 3.77, 52.44], [-6.8, 1.39, 51.67], [-4.92, 3.72, 51.61], [-2.34, 2.62, 50.73], [-4.41, 1.21, 51.07], [-1.57, 0.36, 50.16], [-6.65, 2.81, 49.71], [-5.82, 0.23, 49.13], [-3.87, 3.64, 49.11], [-3.24, 1.39, 48.24], [-1.52, 3.82, 48.2], [-5.79, 2.63, 47.4], [-0.91, 1.25, 47.39], [-4.97, 0.36, 46.82], [-3.26, 2.8, 46.27], [-2.39, 0.2, 45.7], [-0.39, 3.64, 45.68], [-6.66, 1.39, 44.84], [-4.95, 3.84, 44.8], [-2.36, 2.63, 43.98], [-4.34, 1.25, 43.97], [-1.53, 0.36, 43.4], [-6.7, 2.8, 42.85], [-5.83, 0.2, 42.28], [-3.83, 3.64, 42.26], [-3.23, 1.39, 41.42], [-1.52, 3.84, 41.38], [-5.79, 2.63, 40.56], [-0.91, 1.25, 40.55], [-4.97, 0.36, 39.98], [-3.26, 2.8, 39.43], [-2.39, 0.2, 38.86], [-0.39, 3.64, 38.84], [-6.66, 1.39, 38.0], [-4.95, 3.84, 37.97], [-2.36, 2.63, 37.14], [-4.34, 1.25, 37.13], [-1.53, 0.36, 36.56], [-6.7, 2.8, 36.01], [-5.83, 0.2, 35.44], [-3.83, 3.64, 35.42], [-3.25, 1.38, 34.6], [-1.52, 3.82, 34.56], [-5.79, 2.64, 33.71], [-0.91, 1.22, 33.73], [-4.98, 0.34, 33.12], [-3.24, 2.82, 32.64], [-2.39, 0.18, 32.07], [-0.36, 3.63, 31.92], [-6.68, 1.35, 31.2], [-4.9, 3.79, 31.07], [-2.37, 2.56, 30.37], [-4.4, 1.27, 30.52], [-1.53, 0.38, 29.82]], "largest_force_eV_per_A": 0.049}, "notes_on_the_results": {"warnings": ["Alone, the slab of RuGe has states deep in its gap, as a face that isn't fully reconstructed does. Its bare levels, the dipole and the work may therefore be far from a real surface's, and so may the line-up where the crystals hardly bond.", "The joined cell has next to no gap in r²SCAN, so the offsets depend on how the states there are filled."]}, "run_times": ["structure search with the learned potential PET-MAD and D3 (134 atoms): 215 s on 16 vCPUs (AMD EPYC).", "r²SCAN+rVV10 potentials and edges of a bulk crystal in our DFT code, 2 runs (3 to 8 atoms): 3 to 8 s each on 16 vCPUs (AMD EPYC).", "HSE06 band edges of a bulk crystal in our DFT code, 2 runs (3 to 8 atoms): 5 to 30 s each on 16 vCPUs (AMD EPYC, Intel Xeon).", "r²SCAN+rVV10 relaxation of a slab in our DFT code, 3 runs (56 to 134 atoms): 60 to 541 s each on 16 vCPUs (Intel Xeon).", "r²SCAN+rVV10 single point of a slab in our DFT code, 3 runs (56 to 134 atoms): 49 to 318 s each on 16 vCPUs (AMD EPYC, Intel Xeon)."]}